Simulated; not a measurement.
{"series": "Wet etching by water, helped by ethylenediamine, with 3 further water molecules: Si–SiH₃, with OH or SiH₃ on the centre", "what_changes": "the number of SiH₃ groups on the centre", "about": "These values are gathered from the members' own records, and the series may have further members that aren't given here. A pair of members is compared in the methods that have both. The methods disagree on it if two put it in opposite orders, each by more than any stated margin, and it's otherwise too close to tell if one is within that margin. Signs are counted likewise. A percentage is null where the mean size is within the margin. Agreement between methods doesn't show that they're right.", "quantities": [{"quantity": "the free-energy barrier at 25 °C, in kJ/mol, as the largest rise from the separate reactants, their complex or an intermediate", "methods_and_checks": ["Each cluster is a free molecule, whose name gives the bond that breaks after a dash, or as atoms 1 and 2 of its SMILES, and one step's rate isn't a film's etch rate. The functionals' values are def2-TZVPD single points by PySCF 2.15.1, in SMD water unless another continuum is named, on B3LYP-D4's structures, which a learned potential proposed, and with B3LYP-D4's vibrations. Any CCSD(T) is Psi4 1.11's DLPNO, with MP2's correction to the basis limit and ωB97M-V's solvation. The separate reactants are the cluster alone, and the etchant with its waters, each at 1 mol/L but for water, which is pure. Every method's barrier is along the path whose top is the lowest found by ωB97M-V, though it may start from a minimum beside that path, and every method's highest free energy is on that same path, which needn't be the lowest by the other methods. These calculations missed their check against measurements. ωB97M-V's barriers are 13 kJ/mol (17%) off on average for molecules in water, and order 49 of 53 clearly different pairs rightly, but its differences are about as far off as the measured ones are large. Against films' etch rates it's 27 kJ/mol (30%) off for Si, Ge and their compounds, and 44 (54%) too low for metals' oxides. It orders only 24 of 35 clear pairs of films rightly, and wrongly makes nitride faster than silica in dilute HF, and Ge slower than Si in H₂O₂.", "Water's own path also runs in such a bath, so a barrier above water's doesn't mean that this etchant slows the step."], "members": [{"member": "Si(OH)₃–SiH₃", "note": "Associative.", "ωB97M-V": 51.3, "PBE0-D3(BJ)": 57.6, "r²SCAN-D4": 50.4, "LC-ωPBE-D3(BJ)": 57.3, "ωB97M-V in C-PCM": 44.6}, {"member": "Si(SiH₃)(OH)₂–SiH₃", "note": "Associative.", "ωB97M-V": 52.5, "PBE0-D3(BJ)": 58.1, "r²SCAN-D4": 52.1, "LC-ωPBE-D3(BJ)": 57.5, "ωB97M-V in C-PCM": 52.7}, {"member": "Si(SiH₃)₂(OH)–SiH₃", "note": "Associative.", "ωB97M-V": 44.7, "PBE0-D3(BJ)": 45.1, "r²SCAN-D4": 42.6, "LC-ωPBE-D3(BJ)": 47.1, "ωB97M-V in C-PCM": 49.0}], "agreement": {"margin": 4.0, "all methods": {"on_each_member's_sign": {"agree": 3, "disagree": 0}, "on_each_pair's_order": {"agree": 0, "disagree": 1, "too_close_to_tell": 2}}, "PBE0-D3(BJ) against ωB97M-V": {"on_each_member's_sign": {"agree": 3, "disagree": 0}, "on_each_pair's_order": {"agree": 2, "disagree": 0, "too_close_to_tell": 1}, "mean_difference": 4.1, "mean_absolute_difference_as_percent_of_the_mean_size": 8.3, "mean_absolute_difference_in_changes_between_members_as_percent_of_their_mean_size": 75.6}, "r²SCAN-D4 against ωB97M-V": {"on_each_member's_sign": {"agree": 3, "disagree": 0}, "on_each_pair's_order": {"agree": 2, "disagree": 0, "too_close_to_tell": 1}, "mean_difference": -1.13, "mean_absolute_difference_as_percent_of_the_mean_size": 2.3, "mean_absolute_difference_in_changes_between_members_as_percent_of_their_mean_size": 21.8}, "LC-ωPBE-D3(BJ) against ωB97M-V": {"on_each_member's_sign": {"agree": 3, "disagree": 0}, "on_each_pair's_order": {"agree": 2, "disagree": 0, "too_close_to_tell": 1}, "mean_difference": 4.47, "mean_absolute_difference_as_percent_of_the_mean_size": 9.0, "mean_absolute_difference_in_changes_between_members_as_percent_of_their_mean_size": 46.2}, "ωB97M-V in C-PCM against ωB97M-V": {"on_each_member's_sign": {"agree": 3, "disagree": 0}, "on_each_pair's_order": {"agree": 0, "disagree": 1, "too_close_to_tell": 2}, "mean_difference": -0.733, "mean_absolute_difference_as_percent_of_the_mean_size": 7.5, "mean_absolute_difference_in_changes_between_members_as_percent_of_their_mean_size": 141.0}}}, {"quantity": "the path's highest free energy above the separate reactants at 25 °C, in kJ/mol", "methods_and_checks": ["Each cluster is a free molecule, whose name gives the bond that breaks after a dash, or as atoms 1 and 2 of its SMILES, and one step's rate isn't a film's etch rate. The functionals' values are def2-TZVPD single points by PySCF 2.15.1, in SMD water unless another continuum is named, on B3LYP-D4's structures, which a learned potential proposed, and with B3LYP-D4's vibrations. Any CCSD(T) is Psi4 1.11's DLPNO, with MP2's correction to the basis limit and ωB97M-V's solvation. The separate reactants are the cluster alone, and the etchant with its waters, each at 1 mol/L but for water, which is pure. Every method's barrier is along the path whose top is the lowest found by ωB97M-V, though it may start from a minimum beside that path, and every method's highest free energy is on that same path, which needn't be the lowest by the other methods. These calculations missed their check against measurements. ωB97M-V's barriers are 13 kJ/mol (17%) off on average for molecules in water, and order 49 of 53 clearly different pairs rightly, but its differences are about as far off as the measured ones are large. Against films' etch rates it's 27 kJ/mol (30%) off for Si, Ge and their compounds, and 44 (54%) too low for metals' oxides. It orders only 24 of 35 clear pairs of films rightly, and wrongly makes nitride faster than silica in dilute HF, and Ge slower than Si in H₂O₂.", "Water's own path also runs in such a bath, so a barrier above water's doesn't mean that this etchant slows the step."], "members": [{"member": "Si(OH)₃–SiH₃", "ωB97M-V": 49.2, "PBE0-D3(BJ)": 46.2, "r²SCAN-D4": 38.0, "LC-ωPBE-D3(BJ)": 51.8, "ωB97M-V in C-PCM": 44.0}, {"member": "Si(SiH₃)(OH)₂–SiH₃", "ωB97M-V": 52.5, "PBE0-D3(BJ)": 50.3, "r²SCAN-D4": 41.1, "LC-ωPBE-D3(BJ)": 54.4, "ωB97M-V in C-PCM": 52.7}, {"member": "Si(SiH₃)₂(OH)–SiH₃", "ωB97M-V": 44.7, "PBE0-D3(BJ)": 40.1, "r²SCAN-D4": 36.4, "LC-ωPBE-D3(BJ)": 47.1, "ωB97M-V in C-PCM": 49.0}], "agreement": {"margin": 4.0, "all methods": {"on_each_member's_sign": {"agree": 3, "disagree": 0}, "on_each_pair's_order": {"agree": 0, "disagree": 1, "too_close_to_tell": 2}}, "PBE0-D3(BJ) against ωB97M-V": {"on_each_member's_sign": {"agree": 3, "disagree": 0}, "on_each_pair's_order": {"agree": 2, "disagree": 0, "too_close_to_tell": 1}, "mean_difference": -3.27, "mean_absolute_difference_as_percent_of_the_mean_size": 6.7, "mean_absolute_difference_in_changes_between_members_as_percent_of_their_mean_size": 30.8}, "r²SCAN-D4 against ωB97M-V": {"on_each_member's_sign": {"agree": 3, "disagree": 0}, "on_each_pair's_order": {"agree": 1, "disagree": 0, "too_close_to_tell": 2}, "mean_difference": -10.3, "mean_absolute_difference_as_percent_of_the_mean_size": 21.1, "mean_absolute_difference_in_changes_between_members_as_percent_of_their_mean_size": 39.7}, "LC-ωPBE-D3(BJ) against ωB97M-V": {"on_each_member's_sign": {"agree": 3, "disagree": 0}, "on_each_pair's_order": {"agree": 2, "disagree": 0, "too_close_to_tell": 1}, "mean_difference": 2.3, "mean_absolute_difference_as_percent_of_the_mean_size": 4.7, "mean_absolute_difference_in_changes_between_members_as_percent_of_their_mean_size": 9.0}, "ωB97M-V in C-PCM against ωB97M-V": {"on_each_member's_sign": {"agree": 3, "disagree": 0}, "on_each_pair's_order": {"agree": 0, "disagree": 1, "too_close_to_tell": 2}, "mean_difference": -0.233, "mean_absolute_difference_as_percent_of_the_mean_size": 6.6, "mean_absolute_difference_in_changes_between_members_as_percent_of_their_mean_size": 121.8}}}]}